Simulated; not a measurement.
{"formula": "Cs3YSb2", "space_group": "Ibam", "property": "band gap", "method": {"name": "HSE06, without phonons or spin–orbit coupling, but for the values that name the coupling", "program": "dft", "known_error": "In our tests on 150 semiconductors to which it gave 1 to 4 eV, HSE06 missed the measured gap by 0.3 eV on average, and was up to about 1 eV too narrow in ionic ones."}, "notes": ["The change that spin–orbit coupling makes to the gap is from HSE06 made self-consistent with it."], "structure": {"cell": {"a": 8.988, "b": 16.967, "c": 7.76}, "sites": [["Cs", "4a", 0, 0, 0.25], ["Cs", "8j", 0.2299, 0.3186, 0], ["Y", "4b", 0.5, 0, 0.25], ["Sb", "8j", 0.1851, 0.5971, 0]], "relaxed_in": "r²SCAN+rVV10", "starting_structure": "a guess, made by putting other elements into another crystal's structure, and relaxing or resizing it with learned potentials"}, "values": {"band_gap_eV": 1.42, "gap_type": "direct", "valence_top_at": "Γ", "conduction_bottom_at": "Γ", "least_direct_gap_eV": 1.42, "band_gap_with_spin_orbit_eV": 1.39, "least_direct_gap_with_spin_orbit_eV": 1.39}, "ground_state": {"method": "r²SCAN+rVV10", "program": "dft", "energy_above_hull_meV_per_atom": 20, "band_gap_eV": 1.12, "band_gap_with_spin_orbit_eV": 1.1, "magnetic_order": "none"}, "run_times": {"this_property": ["HSE06 single point with band energies (12 atoms, 32 k-points, bands at 2 k-points): 19 s on 32 vCPUs (AMD EPYC).", "HSE06 single point (12 atoms, 9 k-points): 10 s on 16 vCPUs (AMD EPYC).", "HSE06+SOC single point (12 atoms, 9 k-points): 61 s on 16 vCPUs (AMD EPYC).", "Together these used 29 vCPU-minutes."]}}